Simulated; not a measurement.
{"material": "Pnma SrHfO₃(001) on Pnma Sb₂Se₃(100)", "family": "junctions of semiconductors and insulators", "design": {"substrate": "Sb2Se3", "film": "SrHfO3", "fit": 1}, "method": "One abrupt interface between two stoichiometric slabs in vacuum, at 0 K, with the film strained to the substrate. Indices are on the axes of each space group's standard setting. Each crystal was relaxed beforehand in r²SCAN+rVV10 in VASP. The learned potential PET-MAD ranked its faces and endings, and with D3 chose the arrangement, and but for magnetic metals and some other magnets set the film's thinning and inner displacements and each slab's far face, which DFT holds as they are. r²SCAN+rVV10 in our DFT code (PAW, 480 eV, dipole correction) relaxed up to 6 Å on each side of the interface, and the same atoms of each slab alone, for up to three pairs of endings. The values are those of the pair with the highest work of separation less the cost of its two cuts, which is the potential's less what the bare slabs gain in DFT. Band edges are those of the unstrained bulk crystals in HSE06, plus any spin–orbit shift from r²SCAN in VASP, lined up by the atoms' potentials in each slab's middle, and followed to the interface along any field there.", "check_against_measurements": {"summary": "The valence offsets were compared with published measurements on 103 pairs, whatever face was measured, and the conduction offsets on 40, many of them derived from measured gaps. They were 0.91 and 0.93 eV off (root mean square). Half of the valence offsets were within 0.38 eV, but 19 missed by over 1 eV, and the worst by 3.9 eV. Sorted afterwards, those with a face that is said to be made neutral by a partly filled plane, or with a warning of a field, did no better than predicting no change, and those with a gap of over 6 eV were about 1.2 eV off. The work and the dipole are unchecked. About a fifth of the library was added after this comparison: most of its magnets, ordered alloys and semimetals, every crystal of over 24 atoms, and those with Pr, Nd or a noble gas.", "properties": {"valence offset": {"bar": "missed, with a mean error in a change of 0.92 eV, against a bar of 0.35 and 1.76 for predicting no change", "least_change_taken_as_resolved": "0.95 eV"}, "conduction offset": {"bar": "missed, with a mean error in a change of 0.70 eV, against a bar of 0.35 and 1.42 for predicting no change", "least_change_taken_as_resolved": "0.95 eV"}}}, "warnings": ["Nothing tests how far the two crystals would react in time, or whether this interface could be grown. Other faces, endings or oxygen contents can give very different values."], "substrate": {"formula": "Sb2Se3", "space_group": "Pnma", "lattice_lengths_A": [11.993, 3.991, 11.636], "face": "(100)", "cells_in_the_ending": 1, "outer_planes_before_relaxing": "Se, SbSe at 0.9 Å, SbSe at 2.0 Å, SbSe at 3.0 Å", "on_the_relaxed_bare_face": "each element's outermost atom lies at a depth of 0.0 Å for Se and 0.9 Å for Sb", "hse06_gap_eV": 1.34, "r2scan_rvv10_gap_without_spin_orbit_coupling_eV": 1.12, "spin_orbit_coupling_included": true, "bare_ionisation_energy_eV": 5.47, "bare_electron_affinity_eV": 4.13}, "film": {"formula": "SrHfO3", "space_group": "Pnma", "lattice_lengths_A": [5.779, 8.146, 5.761], "face": "(001)", "cells_in_the_ending": 1, "outer_planes_before_relaxing": "O₂, O at 0.9 Å, Sr₂Hf₂ at 1.3 Å, O at 1.7 Å", "on_the_relaxed_bare_face": "each element's outermost atom lies at a depth of 0.0 Å for O, 0.7 Å for Sr and 1.0 Å for Hf", "note": "The lattice lengths are the unstrained crystal's, and the bare levels the strained film's.", "hse06_gap_eV": 5.74, "r2scan_rvv10_gap_without_spin_orbit_coupling_eV": 4.77, "spin_orbit_coupling_included": true, "bare_ionisation_energy_eV": 7.19, "bare_electron_affinity_eV": 1.45}, "fit": "2 cells of SrHfO₃(001) on 2 of Sb₂Se₃(100), with [010] along [010], in 92.9 Å² and 220 atoms; the film is strained by +0.7% and −2.0% in the plane and +0.4% along its normal", "values": {"valence_offset_eV": -1.8, "conduction_offset_eV": 2.6, "work_of_separation_J_per_m2": 0.56, "shortest_distance_across_A": 2.58, "interface_dipole_eV": -0.08, "alignment": "straddling (type I), with the lower conduction edge in Sb₂Se₃ and the higher valence edge in Sb₂Se₃"}, "standard_errors": {}, "definitions": {"valence_offset_eV": "The film's valence edge less the substrate's.", "conduction_offset_eV": "The film's conduction edge less the substrate's.", "work_of_separation_J_per_m2": "The energy to part the interface into two relaxed slabs, with the film still strained.", "shortest_distance_across_A": "The shortest distance between an atom of the substrate and one of the film.", "interface_dipole_eV": "How far joining raises the film's levels against the substrate's, from where a common vacuum level puts them."}, "search": ["the learned potential PET-MAD, with D3's dispersion, relaxed 32 placings of 2 pairs of endings, and has a work of separation of 0.62 J/m² for this one", "Sb₂Se₃ ends, before relaxing and in one cell of its face, in Se, SbSe at 0.9 Å, SbSe at 2.0 Å, SbSe at 3.0 Å", "SrHfO₃ ends, before relaxing and in one cell of its face, in O₂, O at 0.9 Å, Sr₂Hf₂ at 1.3 Å, O at 1.7 Å"], "other_endings": ["in the same DFT with SrHfO₃ ending in O, O at 0.4 Å, O at 1.2 Å, Sr₂Hf₂ at 1.6 Å (the cut goes through a plane of O₂, and leaves it partly filled, with O), which ranks 0.30 J/m² behind: valence offset −2.21 eV, conduction offset +2.19 eV, dipole −0.18 eV and work of separation 0.43 J/m², with a bare ionisation energy of 7.50 eV for SrHfO₃ and O–Sb nearest across (its joined cell's furthest atom, of O, moved 0.97 Å)"], "bonding": "shortest distance across 2.58 Å (O–Sb, the film's atom first); contacts within 1.17 times their covalent radii and 0.7 Å of both atoms' shortest: Hf–Se 2.2 per nm² at 2.97 Å, Sr–Se 6.5 per nm² at 3.30–3.49 Å", "structure": {"cell_A": [[7.983, 0.0, 0.0], [0.0, 11.636, 0.0], [0.0, 0.0, 57.6]], "symbols": "Se Sb Se Se Sb Sb Se Se Sb Se Se Sb Se Se Sb Sb Se Se Sb Se Se Sb Se Se Sb Sb Se Se Sb Se Se Sb Se Se Sb Sb Se Se Sb Se Se Sb Se Se Sb Sb Se Se Sb Se Se Sb Se Se Sb Sb Se Se Sb Se Se Sb Se Se Sb Sb Se Se Sb Se Se Sb Se Se Sb Sb Se Se Sb Se O O O Sr Hf Hf Sr O O O O O O Sr Hf Hf Sr O O O O O O Sr Hf Hf Sr O O O O O O Sr Hf Hf Sr O O O O O O Sr Hf Hf Sr O O O O O O Sr Hf Hf Sr O O O O O O Sr Hf Hf Sr O O O O O O Sr Hf Hf Sr O O O O O O Sr Hf Hf Sr O O O O O O Sr Hf Hf Sr O O O O O O Sr Hf Hf Sr O O O O O O Sr Hf Hf Sr O O O O O O Sr Hf Hf Sr O O O O O O Sr Hf Hf Sr O O O", "substrate_atoms": 80, "positions_from_the_learned_potential_A": [[0.99, 2.22, 6.85], [2.99, 0.53, 7.72], [2.99, 5.28, 7.67], [1.0, 10.08, 8.85], [0.99, 4.04, 8.91], [2.99, 7.88, 9.83], [2.99, 1.49, 10.1], [0.99, 6.42, 10.93], [0.99, 11.21, 11.18], [2.99, 9.39, 12.0], [1.0, 3.57, 12.96], [2.99, 5.38, 13.73], [2.99, 0.63, 13.95], [1.0, 7.3, 14.84], [1.0, 2.0, 15.12], [2.99, 9.64, 15.84], [2.99, 4.33, 16.12], [1.0, 11.0, 17.01], [1.0, 6.26, 17.22], [2.99, 8.07, 18.0], [1.0, 2.25, 18.95], [2.99, 0.44, 19.73], [2.99, 5.18, 19.94], [1.0, 10.15, 20.83], [1.0, 3.82, 21.11], [2.99, 7.81, 21.83], [2.99, 1.49, 22.11], [1.0, 6.45, 23.0], [1.0, 11.2, 23.21], [2.99, 9.39, 23.99], [0.98, 3.62, 24.94], [2.97, 5.51, 25.77], [2.98, 0.74, 25.97], [0.98, 7.24, 26.85], [0.98, 2.29, 27.16], [2.96, 10.19, 27.61], [2.98, 4.3, 28.12], [0.98, 11.12, 29.1], [0.97, 6.22, 29.25], [2.9, 8.07, 29.88], [4.99, 2.22, 6.85], [6.98, 0.53, 7.72], [6.98, 5.28, 7.67], [4.99, 10.08, 8.85], [4.98, 4.04, 8.91], [6.98, 7.88, 9.83], [6.98, 1.49, 10.1], [4.99, 6.42, 10.93], [4.98, 11.21, 11.18], [6.99, 9.39, 12.0], [4.99, 3.57, 12.96], [6.99, 5.38, 13.73], [6.99, 0.63, 13.95], [4.99, 7.3, 14.84], [4.99, 2.0, 15.12], [6.99, 9.64, 15.84], [6.99, 4.33, 16.12], [4.99, 11.0, 17.01], [4.99, 6.26, 17.22], [6.99, 8.07, 18.0], [4.99, 2.25, 18.95], [6.99, 0.44, 19.73], [6.99, 5.18, 19.94], [4.99, 10.15, 20.83], [4.99, 3.82, 21.11], [6.99, 7.81, 21.83], [6.99, 1.49, 22.11], [4.99, 6.45, 23.0], [4.99, 11.2, 23.21], [6.99, 9.39, 23.99], [4.98, 3.61, 24.94], [6.95, 5.51, 25.77], [6.97, 0.74, 25.97], [4.97, 7.27, 26.87], [4.97, 2.23, 27.13], [6.98, 10.2, 27.61], [6.97, 4.3, 28.12], [4.97, 11.1, 29.07], [4.96, 6.41, 29.34], [7.03, 8.07, 29.88], [6.92, 3.14, 50.75], [3.02, 3.14, 50.75], [0.98, 0.97, 50.3], [4.97, 4.3, 49.89], [2.92, 1.47, 49.8], [7.02, 1.47, 49.8], [0.98, 4.28, 50.03], [4.97, 6.84, 49.84], [7.15, 5.4, 48.58], [2.79, 5.4, 48.58], [7.24, 2.38, 48.07], [2.69, 2.38, 48.08], [4.97, 3.93, 47.4], [0.98, 6.84, 46.92], [2.98, 4.15, 46.97], [6.96, 4.15, 46.96], [4.97, 1.36, 46.92], [0.98, 4.22, 46.54], [6.66, 5.74, 45.66], [3.28, 5.73, 45.65], [6.66, 2.83, 45.32], [3.28, 2.82, 45.33], [0.98, 1.3, 44.48], [4.97, 4.27, 44.07], [2.97, 1.21, 44.04], [6.96, 1.21, 44.05], [0.98, 3.97, 44.02], [4.97, 6.92, 43.61], [7.27, 5.4, 42.77], [2.67, 5.41, 42.76], [7.27, 2.49, 42.43], [2.67, 2.5, 42.44], [4.97, 4.02, 41.59], [0.98, 6.88, 41.18], [2.97, 4.12, 41.15], [6.96, 4.12, 41.15], [4.97, 1.36, 41.13], [0.97, 4.21, 40.72], [6.66, 5.74, 39.88], [3.28, 5.73, 39.87], [6.66, 2.83, 39.54], [3.28, 2.82, 39.55], [0.98, 1.3, 38.69], [4.97, 4.27, 38.29], [2.97, 1.21, 38.26], [6.96, 1.21, 38.26], [0.98, 3.97, 38.23], [4.97, 6.92, 37.83], [7.27, 5.4, 36.99], [2.67, 5.41, 36.98], [7.29, 2.5, 36.66], [2.65, 2.51, 36.67], [4.97, 3.97, 35.8], [0.98, 6.89, 35.38], [2.97, 4.1, 35.36], [6.97, 4.1, 35.36], [4.97, 1.41, 35.41], [0.98, 4.29, 34.94], [6.69, 5.83, 34.24], [3.26, 5.83, 34.24], [6.78, 2.88, 33.72], [3.16, 2.87, 33.72], [0.98, 1.41, 32.49], [4.97, 4.02, 32.32], [3.04, 0.99, 32.55], [6.9, 0.99, 32.56], [0.98, 3.9, 32.47], [4.97, 7.05, 32.13], [7.07, 5.1, 31.51], [2.87, 5.1, 31.51], [6.92, 8.96, 50.75], [3.02, 8.96, 50.75], [0.98, 6.79, 50.3], [4.97, 10.12, 49.89], [2.92, 7.29, 49.8], [7.02, 7.29, 49.8], [0.98, 10.1, 50.03], [4.97, 1.02, 49.84], [7.15, 11.22, 48.58], [2.79, 11.22, 48.58], [7.24, 8.19, 48.07], [2.69, 8.2, 48.08], [4.97, 9.75, 47.4], [0.98, 1.02, 46.92], [2.98, 9.97, 46.97], [6.96, 9.97, 46.96], [4.97, 7.18, 46.92], [0.98, 10.04, 46.54], [6.66, 11.56, 45.66], [3.28, 11.55, 45.65], [6.66, 8.65, 45.32], [3.28, 8.64, 45.33], [0.98, 7.12, 44.48], [4.97, 10.08, 44.07], [2.97, 7.02, 44.04], [6.96, 7.03, 44.05], [0.98, 9.79, 44.02], [4.97, 1.1, 43.61], [7.27, 11.22, 42.77], [2.67, 11.23, 42.76], [7.27, 8.31, 42.43], [2.67, 8.32, 42.44], [4.97, 9.83, 41.59], [0.98, 1.06, 41.18], [2.97, 9.93, 41.15], [6.96, 9.93, 41.15], [4.97, 7.17, 41.13], [0.97, 10.02, 40.72], [6.66, 11.56, 39.88], [3.28, 11.55, 39.87], [6.66, 8.65, 39.54], [3.28, 8.64, 39.55], [0.98, 7.12, 38.69], [4.97, 10.08, 38.29], [2.97, 7.02, 38.26], [6.96, 7.03, 38.26], [0.98, 9.79, 38.23], [4.97, 1.1, 37.83], [7.27, 11.22, 36.99], [2.67, 11.23, 36.98], [7.28, 8.33, 36.65], [2.66, 8.34, 36.65], [4.97, 9.83, 35.79], [0.98, 1.05, 35.4], [2.97, 9.91, 35.31], [6.97, 9.91, 35.31], [4.97, 7.24, 35.33], [0.98, 10.1, 34.86], [6.71, 0.09, 34.28], [3.23, 0.09, 34.28], [6.72, 8.66, 33.71], [3.22, 8.66, 33.71], [0.98, 7.14, 32.72], [4.97, 9.67, 32.04], [2.99, 6.78, 32.51], [6.95, 6.78, 32.51], [0.98, 9.73, 32.27], [4.97, 1.51, 32.03], [6.99, 10.97, 31.58], [2.95, 10.98, 31.57]], "relaxed_positions_A": [[0.99, 2.22, 6.85], [2.99, 0.53, 7.72], [2.99, 5.28, 7.67], [1.0, 10.08, 8.85], [0.99, 4.04, 8.91], [2.99, 7.88, 9.83], [2.99, 1.49, 10.1], [0.99, 6.42, 10.93], [0.99, 11.21, 11.18], [2.99, 9.39, 12.0], [1.0, 3.57, 12.96], [2.99, 5.38, 13.73], [2.99, 0.63, 13.95], [1.0, 7.3, 14.84], [1.0, 2.0, 15.12], [2.99, 9.64, 15.84], [2.99, 4.33, 16.12], [1.0, 11.0, 17.01], [1.0, 6.26, 17.22], [2.99, 8.07, 18.0], [1.0, 2.25, 18.95], [2.99, 0.44, 19.73], [2.99, 5.18, 19.94], [1.0, 10.15, 20.83], [1.0, 3.82, 21.11], [2.99, 7.81, 21.83], [2.99, 1.49, 22.11], [1.0, 6.45, 23.0], [1.0, 11.2, 23.21], [2.99, 9.39, 23.99], [0.98, 3.63, 24.9], [3.0, 5.53, 25.77], [2.99, 0.7, 25.94], [0.98, 7.23, 26.84], [0.98, 2.31, 27.11], [2.96, 10.18, 27.65], [2.97, 4.27, 28.07], [0.98, 11.12, 29.14], [0.98, 6.2, 29.25], [2.89, 8.1, 29.89], [4.99, 2.22, 6.85], [6.98, 0.53, 7.72], [6.98, 5.28, 7.67], [4.99, 10.08, 8.85], [4.98, 4.04, 8.91], [6.98, 7.88, 9.83], [6.98, 1.49, 10.1], [4.99, 6.42, 10.93], [4.98, 11.21, 11.18], [6.99, 9.39, 12.0], [4.99, 3.57, 12.96], [6.99, 5.38, 13.73], [6.99, 0.63, 13.95], [4.99, 7.3, 14.84], [4.99, 2.0, 15.12], [6.99, 9.64, 15.84], [6.99, 4.33, 16.12], [4.99, 11.0, 17.01], [4.99, 6.26, 17.22], [6.99, 8.07, 18.0], [4.99, 2.25, 18.95], [6.99, 0.44, 19.73], [6.99, 5.18, 19.94], [4.99, 10.15, 20.83], [4.99, 3.82, 21.11], [6.99, 7.81, 21.83], [6.99, 1.49, 22.11], [4.99, 6.45, 23.0], [4.99, 11.2, 23.21], [6.99, 9.39, 23.99], [4.98, 3.6, 24.89], [6.93, 5.53, 25.77], [6.96, 0.7, 25.94], [4.97, 7.22, 26.94], [4.97, 2.2, 27.06], [6.98, 10.18, 27.65], [6.98, 4.27, 28.08], [4.97, 11.12, 29.1], [4.97, 6.43, 29.52], [7.05, 8.1, 29.89], [6.92, 3.13, 50.76], [3.03, 3.13, 50.76], [0.98, 0.96, 50.31], [4.97, 4.29, 49.91], [2.92, 1.46, 49.81], [7.02, 1.46, 49.81], [0.98, 4.27, 50.04], [4.97, 6.83, 49.85], [7.16, 5.39, 48.59], [2.79, 5.39, 48.59], [7.24, 2.36, 48.09], [2.7, 2.37, 48.09], [4.97, 3.92, 47.41], [0.98, 6.83, 46.94], [2.98, 4.14, 46.98], [6.96, 4.14, 46.98], [4.97, 1.35, 46.94], [0.98, 4.21, 46.55], [6.66, 5.73, 45.68], [3.28, 5.72, 45.67], [6.66, 2.82, 45.33], [3.28, 2.81, 45.34], [0.98, 1.29, 44.49], [4.97, 4.25, 44.09], [2.98, 1.19, 44.06], [6.97, 1.2, 44.06], [0.98, 3.96, 44.03], [4.97, 6.91, 43.63], [7.27, 5.39, 42.78], [2.67, 5.4, 42.77], [7.27, 2.48, 42.44], [2.67, 2.49, 42.45], [4.97, 4.0, 41.6], [0.98, 6.87, 41.2], [2.98, 4.1, 41.17], [6.97, 4.11, 41.17], [4.97, 1.34, 41.14], [0.98, 4.19, 40.73], [6.66, 5.73, 39.89], [3.28, 5.72, 39.88], [6.66, 2.82, 39.55], [3.28, 2.81, 39.56], [0.98, 1.29, 38.71], [4.97, 4.25, 38.3], [2.98, 1.19, 38.27], [6.97, 1.2, 38.28], [0.98, 3.96, 38.25], [4.97, 6.91, 37.84], [7.27, 5.39, 37.0], [2.67, 5.4, 36.99], [7.29, 2.49, 36.66], [2.65, 2.5, 36.67], [4.97, 3.96, 35.8], [0.98, 6.87, 35.42], [2.97, 4.09, 35.38], [6.98, 4.09, 35.38], [4.97, 1.39, 35.42], [0.98, 4.31, 34.95], [6.65, 5.82, 34.24], [3.29, 5.82, 34.23], [6.8, 2.87, 33.73], [3.14, 2.87, 33.73], [0.98, 1.41, 32.5], [4.97, 4.03, 32.38], [3.04, 1.0, 32.56], [6.9, 1.0, 32.56], [0.98, 3.92, 32.49], [4.97, 7.07, 32.02], [7.07, 5.14, 31.51], [2.87, 5.14, 31.5], [6.92, 8.95, 50.76], [3.03, 8.95, 50.76], [0.98, 6.77, 50.31], [4.97, 10.11, 49.91], [2.92, 7.28, 49.81], [7.02, 7.28, 49.81], [0.98, 10.09, 50.04], [4.97, 1.01, 49.85], [7.16, 11.2, 48.59], [2.79, 11.21, 48.59], [7.24, 8.18, 48.09], [2.7, 8.18, 48.09], [4.97, 9.73, 47.41], [0.98, 1.01, 46.94], [2.98, 9.96, 46.98], [6.96, 9.96, 46.98], [4.97, 7.17, 46.94], [0.98, 10.03, 46.55], [6.66, 11.55, 45.68], [3.28, 11.54, 45.67], [6.66, 8.64, 45.33], [3.28, 8.63, 45.34], [0.98, 7.11, 44.49], [4.97, 10.07, 44.09], [2.98, 7.01, 44.06], [6.97, 7.01, 44.06], [0.98, 9.77, 44.03], [4.97, 1.09, 43.63], [7.27, 11.2, 42.78], [2.67, 11.22, 42.77], [7.27, 8.29, 42.44], [2.67, 8.31, 42.45], [4.97, 9.82, 41.6], [0.98, 1.05, 41.2], [2.98, 9.92, 41.17], [6.97, 9.92, 41.17], [4.97, 7.16, 41.14], [0.98, 10.01, 40.73], [6.66, 11.55, 39.89], [3.28, 11.54, 39.88], [6.66, 8.64, 39.55], [3.28, 8.63, 39.56], [0.98, 7.11, 38.71], [4.97, 10.07, 38.3], [2.98, 7.01, 38.27], [6.97, 7.01, 38.28], [0.98, 9.77, 38.25], [4.97, 1.09, 37.84], [7.27, 11.2, 37.0], [2.67, 11.22, 36.99], [7.28, 8.32, 36.65], [2.67, 8.32, 36.65], [4.97, 9.84, 35.79], [0.98, 1.03, 35.42], [2.97, 9.91, 35.33], [6.97, 9.91, 35.33], [4.97, 7.24, 35.39], [0.98, 10.08, 34.86], [6.71, 0.08, 34.27], [3.23, 0.08, 34.27], [6.7, 8.65, 33.71], [3.24, 8.65, 33.71], [0.98, 7.14, 32.74], [4.97, 9.71, 32.08], [2.99, 6.8, 32.55], [6.95, 6.8, 32.56], [0.98, 9.75, 32.3], [4.97, 1.53, 32.05], [7.0, 10.99, 31.58], [2.95, 10.99, 31.58]], "largest_force_eV_per_A": 0.042}, "run_times": ["structure search with the learned potential PET-MAD and D3 (220 atoms): 593 s on 16 vCPUs (AMD EPYC).", "r²SCAN+rVV10 potentials and edges of a bulk crystal in our DFT code, 2 runs (20 atoms): 13 to 27 s each on 16 vCPUs (AMD EPYC).", "HSE06 band edges of a bulk crystal in our DFT code (20 atoms): 43 s on 16 vCPUs (AMD EPYC).", "HSE06 band edges of a bulk crystal in our DFT code (20 atoms): 32 s on 60 vCPUs (AMD EPYC).", "r²SCAN+rVV10 relaxation of a slab in our DFT code, 5 runs (80 to 220 atoms): 75 to 2,460 s each on 16 vCPUs (AMD EPYC, Intel Xeon).", "r²SCAN+rVV10 single point of a slab in our DFT code, 5 runs (80 to 220 atoms): 68 to 883 s each on 16 vCPUs (AMD EPYC, Intel Xeon)."]}